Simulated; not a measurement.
{"subject": "Segregation of O to the Σ5 (310)[001] symmetric tilt boundary of Au (fcc)", "series": ["Guests at the Σ5 (310)[001] symmetric tilt boundary of Au (fcc), in which the guest changes", "O at the grain boundaries of Au (fcc), in which the boundary changes", "O at the Σ5 (310)[001] symmetric tilt boundary of fcc metals, in which the host changes"], "method": "Plane-wave PAW r²SCAN, at a cutoff of 540 eV, with no spin–orbit coupling, zero-point energy or entropy. The periodic cell has 74 sites and one guest for every 0.54 nm² of the boundary, 7.7 Å from its images. Its size is fixed, and its second boundary, whose atoms are held, is 12.4 Å away. The learned potential PET-MAD proposed forms at the boundary from 98 starts. r²SCAN relaxed 10 of those forms, mostly the likeliest to be lowest. The perfect crystal, in a cell of 108 sites, was searched likewise. The starts had the guest both on sites and in holes, and an atom that it replaces goes to the perfect crystal. The boundary has more symmetry than the whole cell, so some of the forms that were relaxed may be near copies. Only the lowest of any that match is listed. A guest beside a vacancy wasn't tried, and a large one may lie lower there. Relaxations ran to 0.015 eV/Å, looser than the program's default, on 6 k-points with a Gaussian smearing of 0.25 eV. Each energy is a single point on 43 k-points, at a smearing of 0.15 eV, with a search for lower electronic states, extrapolated to no smearing. In those the program solves a few k-points and interpolates to the rest, which isn't its default, and the search's trials take a coarser mesh. The other cells' meshes are about as dense. The other methods are such single points on r²SCAN's lowest structures, scaled to their own volume of Au: PBEsol (510 eV, lengths × 0.9893) and RPBE (510 eV, lengths × 1.0183). Neighbours are an element's atoms up to 1.25 times as far as its nearest. A segregation energy is a form's energy less that of the guest's lowest form in the perfect crystal, so a negative one means that the boundary binds it. Whether the guest would dissolve or precipitate isn't tested.", "known_errors": "In our tests on 14 cases in metals, twice the area moved the lowest segregation energy by 0.04 eV on average (6% of the mean size, and at most 0.20 eV), and the change in the work of separation by 0.05 eV on average (5% of the mean size, and at most 0.39 eV). Harder searches on other potentials found a form over 0.05 eV lower, in the bulk or at the boundary, in none of 40 random cases, and on the faces in 1 of 40.", "lab_check": "This sort missed its lab check, of segregation energies in metals. Differences between guests' enthalpies in one metal were off by 0.43 eV, or 139% of their measured size. The median of three of our higher-energy boundaries stood for a polycrystal. Ours is the lowest site's energy at 0 K, while a measurement is made hot, and averages over many sites.", "clean_boundary": {"method": "r²SCAN", "crystal": "fcc", "sigma": 5, "disorientation_deg": 36.87, "energy_J_m2": 0.393, "excess_volume_A": 0.33, "work_of_separation_J_m2": 1.78, "roomiest_hole_radius_A": 2.22, "roomiest_hole_radius_in_the_bulk_A": 2.06, "repeat_in_coincidence_cells": 2, "found_by": "A search of 6,749 trials on interatomic potentials, ranked by the learned PET-MAD, varied the grains' slide, the boundary's number of atoms and its repeat, at the crystal's composition. r²SCAN relaxed the lowest candidates, and this is the lowest of those that ended soundly, or the simplest that ties with it. Another form lies within 3% of its energy."}, "doubts": ["Some of these results are doubtful; see the notes after them."], "in_the_perfect_crystal": [{"form": "interstitial", "r²SCAN": {"nearest_site_of_the_clean_cell_A": 1.78, "guest_to_neighbours_A": {"Au": [2.14, 2.14, 2.14, 2.15]}, "guest_Voronoi_volume_A3": 13.9, "largest_move_of_the_host_A": 0.36, "guest_Bader_charge_e": -0.89}}, {"form": "in place of Au", "r²SCAN": {"site_without_the_guest": {"neighbours": "12 Au at a mean 2.92 Å", "Voronoi_volume_A3": 17.5}, "guest_off_that_site_A": 1.29, "guest_to_neighbours_A": {"Au": [2.16, 2.16, 2.16]}, "guest_Voronoi_volume_A3": 16.7, "largest_move_of_the_host_A": 0.18, "guest_Bader_charge_e": -0.84, "above_the_lowest_eV": 0.03}}], "at_the_boundary": [{"form": "off its site, 2.7 Å from the plane, with one Au site left empty 3.0 Å away", "r²SCAN": {"site_without_the_guest": {"neighbours": "10 Au at a mean 2.88 Å", "Voronoi_volume_A3": 18.1}, "guest_off_that_site_A": 3.04, "guest_to_neighbours_A": {"Au": [2.16, 2.2, 2.26, 2.27]}, "guest_Voronoi_volume_A3": 15.0, "largest_move_of_the_host_A": 1.66, "guest_Bader_charge_e": -0.86, "segregation_energy_eV": -0.59}}, {"form": "interstitial, 0.4 Å from the plane", "r²SCAN": {"nearest_site_of_the_clean_cell_A": 1.65, "guest_to_neighbours_A": {"Au": [2.17, 2.19, 2.19, 2.2]}, "guest_Voronoi_volume_A3": 15.2, "largest_move_of_the_host_A": 0.79, "guest_Bader_charge_e": -0.87, "segregation_energy_eV": -0.59}}, {"form": "in place of Au, 0.8 Å from the plane", "r²SCAN": {"site_without_the_guest": {"neighbours": "10 Au at a mean 2.85 Å", "Voronoi_volume_A3": 17.9}, "guest_off_that_site_A": 0.96, "guest_to_neighbours_A": {"Au": [2.14, 2.21, 2.22, 2.43]}, "guest_Voronoi_volume_A3": 15.1, "largest_move_of_the_host_A": 0.55, "guest_Bader_charge_e": -0.86, "segregation_energy_eV": -0.46}}, {"form": "interstitial, 1.7 Å from the plane", "r²SCAN": {"nearest_site_of_the_clean_cell_A": 1.69, "guest_to_neighbours_A": {"Au": [2.15, 2.18, 2.21, 2.21]}, "guest_Voronoi_volume_A3": 14.3, "largest_move_of_the_host_A": 0.49, "guest_Bader_charge_e": -0.87, "segregation_energy_eV": -0.42}}, {"form": "interstitial, 1.1 Å from the plane", "r²SCAN": {"nearest_site_of_the_clean_cell_A": 1.67, "guest_to_neighbours_A": {"Au": [2.17, 2.2, 2.21, 2.29]}, "guest_Voronoi_volume_A3": 14.3, "largest_move_of_the_host_A": 0.55, "guest_Bader_charge_e": -0.86, "segregation_energy_eV": -0.36}}, {"form": "interstitial, on the plane", "r²SCAN": {"nearest_site_of_the_clean_cell_A": 1.97, "guest_to_neighbours_A": {"Au": [2.2, 2.22, 2.27, 2.41, 2.68]}, "guest_Voronoi_volume_A3": 14.1, "largest_move_of_the_host_A": 0.71, "guest_Bader_charge_e": -0.85, "segregation_energy_eV": -0.32}}, {"form": "in place of Au, 2.9 Å from the plane (the tightest site)", "r²SCAN": {"site_without_the_guest": {"neighbours": "10 Au at a mean 2.82 Å", "Voronoi_volume_A3": 17.2}, "guest_off_that_site_A": 1.13, "guest_to_neighbours_A": {"Au": [2.18, 2.21, 2.22, 2.46]}, "guest_Voronoi_volume_A3": 15.8, "largest_move_of_the_host_A": 0.32, "guest_Bader_charge_e": -0.84, "segregation_energy_eV": -0.24}}], "lowest_form": {"segregation_energy_eV": {"r²SCAN": -0.59, "PBEsol": -0.85, "RPBE": -0.57}, "agreement": "The methods agree on the sign. In r²SCAN, PBEsol and RPBE the boundary binds the guest. They span 0.28 eV, or 33% of the largest."}, "cohesion": {"method": "The cell is parted at the weakest cut that was found for the clean boundary (others may be as weak) by 13 Å of vacuum, with a dipole correction, and relaxed. The change in the work of separation is the guest's energy on the faces less that in its lowest form at the boundary (Rice and Wang's measure), so a positive one strengthens it and a negative one embrittles it. This is ideal brittle parting, with no plasticity, and it matters only as far as the guest gathers there. r²SCAN relaxed 4 of the potential's forms on the faces. Some places that would also draw an added Au atom out of the perfect crystal aren't counted for an added guest.", "lab_check": "This sort passed its lab check, of the sign of a guest's effect on cohesion in metals. Most of those measurements are loose, and the size of the change is unchecked.", "doubts": ["Some of these results are doubtful; see the notes after them."], "with_the_guest_in_its_lowest_form_on_or_just_under_either_face": {"form": "added, 0.9 Å beyond the outermost plane of a face", "r²SCAN": {"guest_to_neighbours_A": {"Au": [2.11, 2.13, 2.13]}, "largest_move_of_the_host_A": 0.35, "guest_Bader_charge_e": -0.83, "change_in_work_function_eV": 0.48, "segregation_energy_eV": -1.47}, "change_in_work_of_separation_eV_per_guest": {"r²SCAN": -0.88, "PBEsol": -1.04, "RPBE": -0.84}, "at_this_coverage": {"r²SCAN": {"J_m2": -0.26, "percent_of_the_clean_work": -14.7}}, "agreement": "The methods agree on the sign. In r²SCAN, PBEsol and RPBE it lowers the work of separation of the boundary. They span 0.20 eV, or 19% of the largest."}, "with_the_guest_left_where_that_cut_finds_it": "That cut misses the guest, which stays 4.5 Å under a face.", "notes_on_the_results": {"doubts": ["A form that counts on the faces moves three or more of the host's atoms by over 0.6 Å in this narrow cell, so its energy may depend on the coverage. "]}}, "structure": {"about": "The lowest form at the boundary, relaxed in r²SCAN, in Å, from the guest outwards. The boundary is normal to z.", "cell": [[4.124, 6.521, 0.0], [-4.124, 6.521, 0.0], [0.0, 0.0, 24.782]], "atoms": "O 0.00 0.00 0.00; Au 1.49 1.56 0.07; Au -1.17 -0.19 1.85; Au 1.25 -1.39 -1.27; Au -1.06 0.65 -1.89; Au 1.33 -2.45 1.30; Au -0.85 -3.05 -0.39; Au -0.88 3.21 -0.54; Au -3.20 1.22 0.06; Au 1.11 1.72 2.74; Au -3.02 -1.32 -1.26; Au 3.16 -0.19 1.75; Au 3.18 0.56 -1.94; Au 1.11 2.56 -2.55; Au -0.96 -2.02 -3.17; Au 1.07 -0.07 -3.82; Au 1.10 -0.90 3.75; Au -0.93 -2.81 3.14; Au 1.02 4.21 1.30; Au -0.95 1.05 4.57; Au 1.06 -3.96 -2.50; Au -3.04 -0.09 -3.87; Au -0.99 1.85 -4.49; Au -3.02 -0.89 3.85; Au -0.93 3.67 3.29; Au -0.98 4.46 -3.24; Au 1.04 -4.81 2.74; Au 3.14 1.05 4.59; Au 1.06 -2.71 -5.18; Au -0.98 -0.77 -5.84; Au -0.94 -1.51 5.85; Au 1.12 3.08 5.25; Au 1.09 -3.44 5.23; Au 1.09 3.81 -5.18; Au -0.98 -4.61 -4.51; Au 1.06 1.17 -6.42; Au 1.09 0.44 6.51; Au 3.13 -0.76 -5.81; Au 3.16 -1.50 5.87; Au -3.02 0.45 6.51; Au -3.03 1.17 -6.42; Au -0.97 2.41 7.19; Au -0.99 3.08 -7.09; Au 0.99 -1.38 -7.77; Au -0.99 -3.38 -7.26; Au 1.11 -2.14 7.83; Au -0.96 -4.11 7.17; Au -2.95 -1.39 -7.77; Au -0.97 -0.18 8.50; Au 3.15 0.55 -8.38; Au 1.09 4.38 7.84; Au 3.16 -0.16 8.49; Au -0.98 0.09 -9.25; Au 0.93 2.17 -9.04; Au 1.11 1.80 9.16; Au 1.24 -4.34 -9.03; Au -0.96 -2.81 9.76; Au 1.08 -4.73 9.16; Au 1.15 -0.80 10.44; Au -0.97 3.76 9.82; Au -0.98 4.58 -9.49; Au 0.53 -2.03 -10.44; Au -3.10 -0.80 10.43; Au -2.50 -2.03 -10.45; Au -0.98 1.21 11.05; Au -0.98 2.36 -11.14; Au 1.07 0.45 -11.62; Au 3.15 1.16 11.19; Au -0.98 -4.42 -10.83; Au -3.02 0.45 -11.62; Au -0.98 -1.36 12.16; Au 1.12 3.11 11.84; Au 1.06 -3.40 11.85; Au 3.15 -1.44 -12.27"}, "notes_on_the_results": {"doubts": ["A form that counts at the boundary moves three or more of the host's atoms by over 0.6 Å in this narrow cell, so its energy may depend on the coverage. "]}, "run_times": ["relaxations with the learned potential PET-MAD, which propose the guest's sites, 4 runs (74 to 108 atoms): 130 to 397 s each on 16 vCPUs (AMD EPYC, Intel Xeon).", "r²SCAN relaxation, 30 runs (74 to 109 atoms): 172 to 1,216 s each on 8 vCPUs (AMD EPYC, AMD EPYC 9755, Intel Xeon, Intel Xeon 6975P-C, Intel Xeon Platinum 8375C).", "r²SCAN single point, with a search for lower electronic states, in the DFT code, 3 runs (108 to 109 atoms): 205 to 904 s each on 16 vCPUs (AMD EPYC, Intel Xeon).", "PBEsol stresses of the perfect crystal, for its lattice, in the DFT code (1 atoms): 5 s on 16 vCPUs (AMD EPYC).", "PBEsol single point, with a search for lower electronic states, in the DFT code, 2 runs (108 to 109 atoms): 26 to 27 s each on one H100.", "RPBE stresses of the perfect crystal, for its lattice, in the DFT code (1 atoms): 8 s on 16 vCPUs (AMD EPYC).", "RPBE single point, with a search for lower electronic states, in the DFT code, 2 runs (108 to 109 atoms): 14 to 20 s each on one H100.", "r²SCAN single point, with a search for lower electronic states, in the DFT code, 8 runs (74 to 75 atoms): 720 to 1,925 s each on 8 vCPUs (AMD EPYC, Intel Xeon).", "PBEsol single point, with a search for lower electronic states, in the DFT code, 5 runs (74 to 75 atoms): 515 to 934 s each on 8 vCPUs (AMD EPYC 9755, AMD EPYC 9845, Intel Xeon 6975P-C).", "RPBE single point, with a search for lower electronic states, in the DFT code, 5 runs (74 to 75 atoms): 566 to 992 s each on 8 vCPUs (AMD EPYC 9755, Intel Xeon 6975P-C).", "r²SCAN single point, with a search for lower electronic states, in the DFT code, 3 runs (74 to 75 atoms): 32 to 34 s each on one H100."]}